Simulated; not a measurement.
{"film": "amorphous In–Ga–Zn oxide (In:Ga:Zn = 2:1:3)", "defect": "one added F", "series": "Added F atoms in amorphous In–Ga–Zn oxide (In:Ga:Zn = 2:1:3), from site to site", "method": "Plane-wave PAW DFT in our DFT code, at the one k-point (¼, ¼, ¼) and at the film's own fixed lattice. r²SCAN found the structures, with the middle of a smooth cutoff at 330 eV in the searches and then at 540 eV. HSE06, DD-PBE0 and HISS are single points at those structures, at 510 eV. DD-PBE0 has 1/ε∞ = 0.26 of exact exchange, by the film's calculated ε∞, and HISS is a double range-separated hybrid. An even number of electrons was relaxed without spin, and then tested for a lower magnetic state in r²SCAN, but not in the hybrids. \"HSE06, relaxed\" is no single point, but has each structure converged again in HSE06. At each charge DFT relaxed starting structures about the site. Where a first round of those gave a form of the wanted sort, with an even number of electrons, a learned potential proposed more. The lowest form of that sort was taken, which needn't be the lowest in the cell. Where hops were searched, it then settled, step by step, into any lower minimum that it reaches with its charge kept, either over less than 0.2 eV or, if that minimum is no hop away, by a way no higher than its lowest hop. The film wasn't annealed about it. Only the ion F⁻ was searched, between the film's atoms or in the place of an O that it pushes out. The first starts lay within about 3.5 Å of the chosen O, and were followed wherever they relaxed to. A hop moves the defect by over 1.5 Å, or changes which anions are bonded to each other. It keeps its charge all the way, and in r²SCAN has a barrier back of at least 0.15 eV. Ways on which the charge leaves for a band weren't aimed at, and don't count. A move of under 2.5 Å counts only if the ion both loses a metal and gains one. Changing places with an O was hardly searched. A hop may only cross the void that it's in, and leaving that can take several times as much, so the lowest doesn't show how mobile it is. A hop's barrier is r²SCAN's highest saddle over the start, with no zero-point energy or correction for images. Where it has several, those within 0.1 eV of that one were tested too, and some lower ones, as where its prefactor is large. Its rate adds the waiting time over any of them that lengthens the wait by a quarter or more in some method. An untested one may still be the slowest. A rate is along that one way, and counts no time in any minimum but the start. A hop's end may fall further. A single hop may be undone, so these aren't the activation energies of diffusion. Climbing-image nudged elastic bands (NEBs) ran towards the likeliest neighbouring minima. A saddle was sought at each hump, and any that converged was relaxed down both sides, until saddles, or NEBs with no hump, joined the two ends, or a few rounds had run. The lowest hops found are given, with each sort of end in turn. Rates are from harmonic transition-state theory with quantum modes and no thermal expansion, times Skodje and Truhlar's tunnelling factor for a parabolic barrier. A prefactor is one saddle's rate divided by exp(−barrier/kT), so it includes the zero-point energy, which the barrier leaves out. Every method's rate has r²SCAN's prefactor, in which any other mode within 15 cm⁻¹ of zero counts as 15. The modes are the whole cell's, at the lower cutoff. Structures and charges are r²SCAN's. A way that was still unjoined after a few rounds of NEBs was dropped, unless those put it under every joined hop, in which case more were run. In, Ga and Zn count as bonded to O, F or N within 2.65, 2.35 and 2.5 Å, and to Cl within 0.35 more. Two anions are bonded within 2.1 Å, or 2.3 with Cl. A metal's count of O leaves out an added O₂. Its bond to O is broken or made if it passes that length by 0.15 Å on both sides.", "film's_making": "The film is modelled by 7 cubic, periodic and stoichiometric cells of 162 atoms, with no surface and no hydrogen of their own. A learned potential cooled each from a melt, at 10 K/ps from 1,900 to 700 K, at no pressure. 3 more of this film's cells were dropped for beginning to crystallise. r²SCAN relaxed the cells to zero pressure, though a cube keeps a shear stress of about 1 GPa, and aged them: it put a vacancy (neutral, and +2) or a proton at each O, or a hydride beside each metal atom, relaxed, undid that and relaxed again, and kept any form that was over 0.04 eV lower with no O–O or metal–metal bond. A wider search can still find lower ones. A sputtered or ALD film isn't made so, and its structure may differ.", "known_errors": "At 14 sites of seven such defects in two compositions, r²SCAN's search was repeated with about twice the starts and paths. Two, of F and Cl in an O's place, found lower starts and hadn't ended. Of the others' 14 lowest barriers, eight stayed within 0.05 eV, and six fell, by 3 to 23%, so a lower hop is often missed. Converged again in cells four times as large, in r²SCAN at the lower cutoff, 13 barriers moved by 0.06 eV (root mean square; 4% of their mean), and one of them by about 20%. Another, which moves 26 atoms, didn't converge there. At the same structures, 94 r²SCAN barriers, none of them O₂'s, differed in VASP by 0.05 eV (root mean square; 4% of their mean), and the oxide ion's by 9%. Against the RPA at the same structures, 131 barriers of F, Cl, N₂ and the oxide ion differed by 8% in r²SCAN, 4% in HSE06, 5% in DD-PBE0 and 14% in HISS (root mean squares, over their mean of 1.3 eV). These defects' prefactors weren't tested, and nor was the harmonic approximation.", "lab_check": "We know of no measured barrier or rate that is surely this defect's, so these values are unchecked.", "cell": {"atoms": "In24 Ga12 Zn36 O90", "side_Å": 12.63, "film's_density_g/cm³": 6.06}, "site": "cell 2, site 161, an O that was chosen at random, apart from its cell's others", "charges": [{"charge": "−1", "start": {"it_is": "a fluoride ion", "its_anions": [{"atom": "F", "its_metals_(and_how_many_O_each_has)": "Zn at 2.02 Å (3 O), In at 2.14 Å (4 O), Zn at 2.40 Å (3 O)", "Bader_charge_e": -0.79}]}, "search": "21 relaxations at neighbouring places, 17 NEBs and 18 saddles, some of which may be the same", "hops": [{"hop": "F moves to another place", "its_move_Å": 1.81, "its_metals": {"kept": "In", "lost": "Zn2", "gained": "In"}, "saddles_on_the_way": 1, "film's_change": {"furthest_move": "O by 2.28 Å", "move_over_0.5_Å": "2 O, 1 F, 2 Zn and 1 In", "bonds_broken": "3 In–O", "bonds_made": "2 In–O and 3 Zn–O"}, "saddle": {"its_unstable_mode_moves_most": "O", "its_anions": [{"atom": "F", "its_metals_(and_how_many_O_each_has)": "In at 2.06 Å (4 O), Zn at 2.32 Å (4 O)", "Bader_charge_e": -0.78}], "moving_O's_metals": "Zn at 1.87 Å (3 O), Zn at 1.88 Å (4 O), Ga at 2.08 Å (5 O)", "atoms_within_3.5_Å_of_the_moving_O_xyz": "O 0.00 0.00 0.00; Zn 1.68 -0.28 0.78; Zn -1.47 -0.09 1.18; Ga -0.99 0.95 -1.57; O -2.50 0.38 -0.61; F -0.06 1.38 2.27; O 0.13 0.01 -2.69; In 0.13 2.83 0.82; O 1.85 2.33 -0.35; O -0.58 2.74 -1.23; In 0.31 -1.97 -2.37; O -0.69 -3.15 -1.07; O 3.44 -0.16 0.09", "imaginary_wavenumber_cm⁻¹": 74}, "end": {"it_is": "a fluoride ion", "its_anions": [{"atom": "F", "its_metals_(and_how_many_O_each_has)": "In at 2.14 Å (5 O), In at 2.28 Å (6 O)", "Bader_charge_e": -0.79}]}, "end_over_the_start_eV": {"r²SCAN": 1.02, "HSE06": 1.06, "DD-PBE0": 1.06, "HISS": 1.12, "HSE06, relaxed": 1.06}, "barrier_eV": {"r²SCAN": 1.23, "HSE06": 1.24, "DD-PBE0": 1.26, "HISS": 1.37, "HSE06, relaxed": 1.25}, "barrier's_range_across_methods": {"eV": 0.14, "percent_of_their_mean": 11}, "zero-point_change_eV": -0.04, "rates": {"100 °C": {"prefactor_THz": 23.0, "log10_of_the_rate_per_second": {"r²SCAN": -3.3, "HSE06": -3.4, "DD-PBE0": -3.6, "HISS": -5.2, "HSE06, relaxed": -3.4}, "range_in_decades": 1.9}, "250 °C": {"prefactor_THz": 21.0, "log10_of_the_rate_per_second": {"r²SCAN": 1.4, "HSE06": 1.3, "DD-PBE0": 1.2, "HISS": 0.1, "HSE06, relaxed": 1.3}, "range_in_decades": 1.4}, "400 °C": {"prefactor_THz": 20.0, "log10_of_the_rate_per_second": {"r²SCAN": 4.1, "HSE06": 4.0, "DD-PBE0": 3.9, "HISS": 3.0, "HSE06, relaxed": 4.0}, "range_in_decades": 1.0}}}, {"hop": "F changes places with an O", "its_move_Å": 2.59, "its_metals": {"kept": "Zn2", "lost": "In", "gained": "In"}, "saddles_on_the_way": 1, "film's_change": {"furthest_move": "O by 2.88 Å", "move_over_0.5_Å": "2 O, 1 F, 2 In and 2 Zn", "bonds_broken": "4 In–O", "bonds_made": "3 In–O and 2 Zn–O"}, "saddle": {"its_unstable_mode_moves_most": "O", "its_anions": [{"atom": "F", "its_metals_(and_how_many_O_each_has)": "Ga at 2.04 Å (4 O), In at 2.11 Å (4 O), Zn at 2.37 Å (4 O), Zn at 2.50 Å (4 O)", "Bader_charge_e": -0.79}], "moving_O's_metals": "Zn at 1.83 Å (4 O), Zn at 1.84 Å (4 O), Zn at 1.93 Å (5 O)", "atoms_within_3.5_Å_of_the_moving_O_xyz": "O 0.00 0.00 0.00; Zn -1.64 -0.01 -0.81; Zn 1.62 -0.04 -0.86; Zn 0.33 -1.32 1.37; F 0.08 1.25 -2.11; O -0.96 -0.18 2.52; O 2.19 -1.50 0.55; O -2.82 -1.33 0.09; O -0.58 -3.06 0.65; O 2.75 1.61 0.34; O -2.91 1.35 0.30; In -0.13 3.16 -1.24", "imaginary_wavenumber_cm⁻¹": 38}, "end": {"it_is": "a fluoride ion", "its_anions": [{"atom": "F", "its_metals_(and_how_many_O_each_has)": "Zn at 2.13 Å (3 O), Zn at 2.21 Å (4 O), In at 2.21 Å (4 O)", "Bader_charge_e": -0.81}]}, "end_over_the_start_eV": {"r²SCAN": 0.15, "HSE06": 0.1, "DD-PBE0": 0.1, "HISS": 0.06, "HSE06, relaxed": 0.1}, "barrier_eV": {"r²SCAN": 2.12, "HSE06": 2.07, "DD-PBE0": 2.06, "HISS": 1.98, "HSE06, relaxed": 2.06}, "barrier's_range_across_methods": {"eV": 0.14, "percent_of_their_mean": 7}, "zero-point_change_eV": 0.06, "rates": {"100 °C": {"prefactor_THz": 0.69, "log10_of_the_rate_per_second": {"r²SCAN": -16.9, "HSE06": -16.1, "DD-PBE0": -16.0, "HISS": -14.9, "HSE06, relaxed": -16.0}, "range_in_decades": 2.0}, "250 °C": {"prefactor_THz": 0.96, "log10_of_the_rate_per_second": {"r²SCAN": -8.5, "HSE06": -7.9, "DD-PBE0": -7.9, "HISS": -7.1, "HSE06, relaxed": -7.9}, "range_in_decades": 1.4}, "400 °C": {"prefactor_THz": 1.1, "log10_of_the_rate_per_second": {"r²SCAN": -3.9, "HSE06": -3.4, "DD-PBE0": -3.4, "HISS": -2.8, "HSE06, relaxed": -3.4}, "range_in_decades": 1.1}}}], "barriers_of_the_other_hops_that_were_found,_in_r²SCAN_at_the_lower_cutoff_eV": [2.32, 2.34]}], "note_on_the_runs": "A run of rough relaxations has up to four, with the time of all and the steps of the longest.", "run_times": ["rough r²SCAN relaxations of a search, in our DFT code, 6 runs (163 atoms): 136 to 760 s each on 4 vCPUs (AMD EPYC, Intel Xeon).", "rough r²SCAN bands, with their saddles and descents, in our DFT code, 17 runs (163 atoms): 870 to 5,309 s each on 4 vCPUs (AMD EPYC, Intel Xeon).", "r²SCAN saddle search and single point, in our DFT code, 2 runs (163 atoms): 181 to 270 s each on 8 vCPUs (AMD EPYC, AMD EPYC 9755).", "single points in HSE06, DD-PBE0, HISS, with the search for lower states, in our DFT code, 4 runs (163 atoms): 714 to 1,678 s each on 16 vCPUs (AMD EPYC, AMD EPYC 9755, Intel Xeon, Intel Xeon Platinum 8488C).", "HSE06 saddle search and single point, in our DFT code, 2 runs (163 atoms): 718 to 1,098 s each on 16 vCPUs (AMD EPYC, Intel Xeon 6975P-C).", "r²SCAN relaxation and single point, in our DFT code, 2 runs (163 atoms): 240 to 308 s each on 8 vCPUs (AMD EPYC 9755, Intel Xeon).", "HSE06 relaxation and single point, in our DFT code, 2 runs (163 atoms): 584 to 764 s each on 16 vCPUs (Intel Xeon, Intel Xeon 6975P-C).", "the whole cell's rough r²SCAN force constants, by finite differences, in our DFT code, 3 runs (163 atoms): 11,278 to 21,437 s each on 4 vCPUs (AMD EPYC, Intel Xeon)."]}